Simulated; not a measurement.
{"formula": "Ge2Ta2O8(SO4)", "space_group": "Cc", "property": "orbital make-up of the electronic states", "method": {"name": "r²SCAN, with Löwdin's projections of the states", "program": "our DFT code", "known_error": "In our tests on 61 crystals, our DFT code and VASP agreed within 0.05 eV on a centre and 1 point on a share nine times in ten, but another choice of orbitals often changes a share by 10 to 60% of itself, and typically moves a centre by 0.1 eV, or by 0.3 for an early metal's d and 0.7 for a metal's p."}, "notes": ["Our DFT code projects the states on free atoms' orbitals, made orthogonal by Löwdin's method, and our own script averages over energy, so counts and shares are approximate.", "A shell's centre is the mean energy of the middle 80% of its filled states, over all its element's atoms, and its marks are the means around their 10% and 90% points. Its count includes its share of the bonds, so a formally empty shell has one too.", "What a shell has below the lowest energy that is counted, as in the 2s bands of N, O and F, is left out, so its count can be short.", "Energies are from the valence-band top, and states are counted down to −12 eV, or −17 for Ge 4s. A shell may have gaps between its marks, so its centre is a mean and needn't be a level. Weight in a distant band can pull a mark far out, and the centre too.", "The shares of the highest filled and the lowest empty state are means over any states that are degenerate with them. Those within 0.3 eV can differ, since a flatter band nearby can outweigh that state.", "The rest of the states lies in shells that aren't named, such as most elements' outer s, or in no orbital, as between the atoms. Most metals' empty p shells aren't projected on, so their neighbours' counts and shares take in part of that weight.", "These states are calculated without spin–orbit coupling, which would split Ta 5d.", "The remaining notes are on the crystal's structure and ground state.", "In a wide-gap oxide of Ti, V, Nb, Ta, Mo or W, the gap in r²SCAN is typically 0 to 15% below the measured edge of absorption, by our tests.", "With spin–orbit coupling a gap in r²SCAN is usually too narrow, so it needn't be nearer the real one than the gap without."], "caution": "The crystal's structure or ground state is in some doubt; see the notes after the results.", "values": {"filled_shells": {"Ge 4s": {"electrons_per_atom": 0.5, "centre_eV": -7.34, "lower_mark_eV": -7.9, "upper_mark_eV": -5.8}, "Ge 4p": {"electrons_per_atom": 0.9, "centre_eV": -4.05, "lower_mark_eV": -5.3, "upper_mark_eV": -1.6}, "Ta 5d": {"electrons_per_atom": 2.4, "centre_eV": -3.79, "lower_mark_eV": -7.3, "upper_mark_eV": -1.8}, "S 3p": {"electrons_per_atom": 1.2, "centre_eV": -6.86, "lower_mark_eV": -7.9, "upper_mark_eV": -3.3}, "O 2p": {"electrons_per_atom": 4.9, "centre_eV": -2.57, "lower_mark_eV": -6.5, "upper_mark_eV": -0.6}}, "shares_within_0.3_eV_of_the_valence_band_top_percent": {"O 2p": 98, "Ge 4p": 1, "the rest": 1}, "shares_within_0.3_eV_of_the_conduction_band_bottom_percent": {"Ta 5d": 67, "O 2p": 18, "Ge 4p": 5, "S 3p": 2, "Ge 4s": 1, "the rest": 7}, "shares_of_the_highest_filled_state_percent": {"O 2p": 98, "the rest": 1}, "shares_of_the_lowest_empty_state_percent": {"Ta 5d": 68, "O 2p": 16, "Ge 4p": 7, "S 3p": 2, "Ge 4s": 1, "the rest": 6}}, "structure": {"cell": {"a": 15.599, "b": 8.957, "c": 9.35, "beta": 126.04}, "sites": [["Ge", "4a", 0, 0.0316, 0], ["Ge", "4a", 0.1438, 0.3919, 0.517], ["Ta", "4a", 0.1202, 0.2514, 0.841], ["Ta", "4a", 0.3889, 0.2609, 0.6722], ["S", "4a", 0.3609, 0.1065, 0.0084], ["O", "4a", 0.0221, 0.3272, 0.3392], ["O", "4a", 0.0769, 0.0875, 0.6758], ["O", "4a", 0.0759, 0.14, 0.963], ["O", "4a", 0.1537, 0.3694, 0.7096], ["O", "4a", 0.1509, 0.4189, 0.9887], ["O", "4a", 0.2383, 0.2861, 0.5216], ["O", "4a", 0.2721, 0.1789, 1.0027], ["O", "4a", 0.3541, 0.0544, 0.5296], ["O", "4a", 0.3494, 0.1347, 0.8448], ["O", "4a", 0.4093, 0.428, 0.8103], ["O", "4a", 0.4223, 0.3532, 0.5327], ["O", "4a", 0.4591, 0.1689, 0.1651]], "relaxed_in": "r²SCAN", "starting_structure": "a guess, made by putting other elements into another crystal's structure, and relaxing or resizing it with learned potentials"}, "ground_state": {"method": "r²SCAN", "program": "our DFT code", "energy_above_hull_meV_per_atom": 5, "magnetic_order": "none"}, "notes_on_the_results": {"notes": ["The remaining notes are on the crystal's structure and ground state.", "The ground state's band edges weren't searched for again with spin–orbit coupling, so its gap with that may be too wide."]}, "run_times": {"this_property": ["Our DFT code, r²SCAN single point with density of states (34 atoms, 4×4×4 k-mesh, 8×8×8 k-mesh for the density of states): 4.2 min on 16 vCPUs (AMD EPYC)."]}}